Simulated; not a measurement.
{"subject": "Diffusion of Zr along the Σ5 (210)[001] symmetric tilt boundary of Rh (fcc)", "series": ["Solutes and the host's own atoms diffusing along the Σ5 (210)[001] symmetric tilt boundary of Rh (fcc), in which the moving element changes", "Diffusion of Zr along grain boundaries of Rh (fcc), in which the boundary changes", "Diffusion of Zr along the Σ5 (210)[001] symmetric tilt boundary of metals, in which the host changes"], "method": "Plane-wave PAW r²SCAN, at a cutoff of 450 eV, with no spin–orbit coupling, zero-point energy, tunnelling or entropy. The periodic cell has 150 sites and one defect, 8.5 Å from its images. Its size is fixed, as are the atoms at its second boundary, 13.1 Å away. The perfect crystal's cell has 108 sites, and meshes that are about as dense. A learned potential proposed the defect's forms and the hops between them, some of several atoms at once, within about 4.5 Å of the boundary. An optimiser of ours then relaxed on r²SCAN's forces the forms that might be lowest, and the forms and saddles of the lowest routes, aiming at 0.03 eV/Å, on 5 k-points and with a Gaussian smearing of 0.25 eV. Those runs had no spin. It passed by those of the host's hops that the potential, corrected by the case's DFT results, put about 0.3 eV or more under their route's top. Hops in which atoms pass from site to site in a ring round the cell were left out. Each relaxed hop was traced from end to end, in steps that move no atom by more than about 1 Å, so a short one may have no points but its ends and its top. No frequencies were calculated. Each energy is a single point on 25 k-points, with a search for lower electronic states, extrapolated from a smearing of 0.15 eV. There the program solves a few k-points and interpolates to the rest, and the search's trials take a coarser mesh. The other methods are such single points on r²SCAN's deciding structures, on 25 k-points, scaled to their own volume of Rh: PBEsol (360 eV, lengths × 0.9943) and RPBE (360 eV, lengths × 1.0142). Lengths, charges and moments are r²SCAN's. A route is a chain of hops that carries Zr on without end, at least partly along the named direction, and its migration barrier is its highest point over that defect's lowest form. A guest and its vacancy or extra atom travel together, within about half the cell's width, so routes on which they part are left out. Each activation energy counts from the lowest state in its own cell, so where the boundary binds the mover it can have a higher one than the crystal and still carry more. An activation energy adds the cost of forming that defect from the lowest state of Zr in the same cell, with the host's atoms taken from or given to the perfect crystal.", "known_errors": "In random cases without a gap, a second search, twice as hard and on another potential, changed the easiest direction's value by 0.03 eV on average (2% of the mean value), and by over 0.1 eV in 4 of 32, and the other direction's by 0.02 eV on average (1% of the mean value), and by over 0.1 eV in 3 of 32. In tests, mostly of metals' grain boundaries, a new search in a cell of about twice the area changed the easiest direction's value by 0.15 eV on average (8% of the mean value), and by over 0.1 eV in 7 of 12, and the other direction's by 0.13 eV on average (6% of the mean value), and by over 0.1 eV in 3 of 11. One ordered boundary or interface at 0 K isn't a real one, which is more disordered and has many routes.", "lab_check": "This sort missed its lab check, of activation energies in metals. Differences between guests in one metal were off by 0.41 eV, or 148% of their measured size. Differences between metals' self-diffusion were off by 0.50 eV, or 54% of their measured size. Most guests' measurements are of the triple product, which includes segregation, and were compared with the route's top over the guest in the perfect crystal. The median of three of our higher-energy boundaries stood for a polycrystal. Each was taken in its easiest direction, though a real polycrystal needs the harder ones too.", "clean_boundary": {"method": "r²SCAN", "crystal": "fcc", "sigma": 5, "disorientation_deg": 36.87, "energy_J_m2": 1.457, "excess_volume_A": 0.38, "work_of_separation_J_m2": 4.15, "roomiest_hole_radius_A": 2.2, "roomiest_hole_radius_in_the_bulk_A": 1.9, "repeat_in_coincidence_cells": 1, "found_by": "A search of 1,798 trials on interatomic potentials, ranked by the learned PET-MAD, varied the grains' slide, the boundary's number of atoms and its repeat, at the crystal's composition. r²SCAN relaxed the lowest candidates, and this is the lowest of those that ended soundly, or the simplest that ties with it."}, "in_the_perfect_crystal": [{"defect": "Zr on a site", "searched": {"PET-MAD": {"starts": 5, "forms": 1}, "r²SCAN": {"forms": 1}}, "forms": [{"form": "A", "Zr": {"neighbours_A": {"Rh": [2.72, 2.72, 2.72, 2.72, 2.72, 2.72, 2.72, 2.72, 2.72, 2.72, 2.72, 2.72]}, "next_atom_beyond_those_A": 3.79, "Voronoi_volume_A3": 14.2, "from_the_nearest_Rh_site_A": 0.0, "Bader_charge_e": 1.73}, "over_the_lowest_form_eV": {"r²SCAN": 0.0}}], "lowest_form_over_the_lowest_state_of_Zr_here_eV": {"r²SCAN": 0.0, "PBEsol": 0.0, "RPBE": 0.0}}, {"defect": "Zr in place of Rh, with one Rh vacancy", "searched": {"PET-MAD": {"starts": 20, "forms": 4, "paths": 9}, "r²SCAN": {"forms": 3, "paths": 2, "further_tops_looked_at": 1}}, "forms": [{"form": "A", "Zr": {"neighbours_A": {"Rh": [2.7, 2.7, 2.7, 2.7, 2.72, 2.72, 2.74, 2.74, 2.74, 2.74, 2.75, 2.78]}, "next_atom_beyond_those_A": 3.75, "Voronoi_volume_A3": 14.4, "from_the_nearest_Rh_site_A": 0.06, "Bader_charge_e": 1.74}, "emptiest_Rh_site_before_it_was_emptied": {"neighbours_A": {"Rh": [2.69, 2.69, 2.69, 2.69, 2.69, 2.69, 2.69, 2.69, 2.69, 2.69, 2.69, 2.69]}, "next_atom_beyond_those_A": 3.8, "Voronoi_volume_A3": 13.7}, "nearest_atom_to_that_site_now_A": 2.57, "Zr_to_that_A": 5.32, "over_the_lowest_form_eV": {"r²SCAN": 0.0}}, {"form": "B", "Zr": {"neighbours_A": {"Rh": [2.65, 2.65, 2.65, 2.65, 2.72, 2.72, 2.79, 2.79, 2.8, 2.8, 2.86]}, "next_atom_beyond_those_A": 3.62, "Voronoi_volume_A3": 15.7, "from_the_nearest_Rh_site_A": 0.19, "Bader_charge_e": 1.74}, "emptiest_Rh_site_before_it_was_emptied": {"neighbours_A": {"Rh": [2.69, 2.69, 2.69, 2.69, 2.69, 2.69, 2.69, 2.69, 2.69, 2.69, 2.69, 2.69]}, "next_atom_beyond_those_A": 3.8, "Voronoi_volume_A3": 13.7}, "nearest_atom_to_that_site_now_A": 2.5, "Zr_to_that_A": 2.5, "over_the_lowest_form_eV": {"r²SCAN": 0.0}}, {"form": "C", "Zr": {"neighbours_A": {"Rh": [2.71, 2.72, 2.72, 2.72, 2.72, 2.72, 2.72, 2.72, 2.72, 2.72, 2.74, 2.74]}, "next_atom_beyond_those_A": 3.78, "Voronoi_volume_A3": 14.3, "from_the_nearest_Rh_site_A": 0.01, "Bader_charge_e": 1.73}, "emptiest_Rh_site_before_it_was_emptied": {"neighbours_A": {"Rh": [2.69, 2.69, 2.69, 2.69, 2.69, 2.69, 2.69, 2.69, 2.69, 2.69, 2.69, 2.69]}, "next_atom_beyond_those_A": 3.8, "Voronoi_volume_A3": 13.7}, "nearest_atom_to_that_site_now_A": 2.63, "Zr_to_that_A": 4.65, "over_the_lowest_form_eV": {"r²SCAN": 0.2}}], "lowest_form_over_the_lowest_state_of_Zr_here_eV": {"r²SCAN": 1.65, "PBEsol": 1.87, "RPBE": 1.56}, "main_hops": [{"hop": 1, "between_forms": ["B", "B"], "atoms_that_move_A": [["Zr", 2.32]], "Zr_at_the_top": {"neighbours_A": {"Rh": [2.49, 2.49, 2.49, 2.49]}, "next_atom_beyond_those_A": 2.96, "Voronoi_volume_A3": 17.7, "Bader_charge_e": 1.75}, "top_over_its_two_ends_eV": {"r²SCAN": [0.96, 0.96]}, "top_over_the_lowest_form_eV": {"r²SCAN": 0.97}}, {"hop": 2, "between_forms": ["B", "C"], "atoms_that_move_A": [["Rh", 2.59]], "Rh_at_the_top": {"neighbours_A": {"Rh": [2.46, 2.46, 2.47, 2.48]}, "next_atom_beyond_those_A": 2.86, "Voronoi_volume_A3": 17.2, "Bader_charge_e": 0.02}, "top_over_its_two_ends_eV": {"r²SCAN": [1.81, 1.61]}, "top_over_the_lowest_form_eV": {"r²SCAN": 1.81}}], "lowest_route_in_any_direction": {"hops_in_a_repeat": 7, "repeat_A": 2.69, "highest_hop": 2, "migration_barrier_eV": {"r²SCAN": 1.81, "PBEsol": 1.94, "RPBE": 1.67}}}, {"defect": "Zr as an interstitial, or on a site beside an interstitial Rh atom", "not_calculated": "The learned potential put this defect's forms, and any routes that it found, over 1 eV above another's."}], "at_the_boundary": [{"defect": "Zr on a site", "searched": {"PET-MAD": {"starts": 27, "forms": 11}, "r²SCAN": {"forms": 1}}, "forms": [{"form": "A", "Zr": {"height_A": 0.04, "neighbours_A": {"Rh": [2.8, 2.8, 2.81, 2.81, 2.84, 2.84, 2.84, 2.86, 2.86, 2.86, 2.87, 2.87]}, "next_atom_beyond_those_A": 3.77, "Voronoi_volume_A3": 16.8, "from_the_nearest_Rh_site_A": 0.01, "Bader_charge_e": 1.77}, "over_the_lowest_form_eV": {"r²SCAN": 0.0}}], "lowest_form_over_the_lowest_state_of_Zr_here_eV": {"r²SCAN": 0.0, "PBEsol": 0.0, "RPBE": 0.0}}, {"defect": "Zr in place of Rh, with one Rh vacancy", "searched": {"PET-MAD": {"starts": 252, "forms": 237, "paths": 763}, "r²SCAN": {"forms": 15, "paths": 11, "further_tops_looked_at": 17}}, "forms": [{"form": "A", "Zr": {"height_A": 0.04, "neighbours_A": {"Rh": [2.69, 2.7, 2.71]}, "next_atom_beyond_those_A": 3.05, "Voronoi_volume_A3": 19.3, "from_the_nearest_Rh_site_A": 1.18, "Bader_charge_e": 1.83}, "emptiest_Rh_site_before_it_was_emptied": {"height_A": 1.22, "neighbours_A": {"Rh": [2.37, 2.59, 2.59, 2.6, 2.61, 2.64, 2.64, 2.79, 2.83, 2.83]}, "next_atom_beyond_those_A": 3.64, "Voronoi_volume_A3": 14.4}, "nearest_atom_to_that_site_now_A": 1.19, "Zr_to_that_A": 1.19, "over_the_lowest_form_eV": {"r²SCAN": 0.0}}, {"form": "B", "Zr": {"height_A": 1.23, "neighbours_A": {"Rh": [2.6, 2.71, 2.71, 2.81, 2.81, 2.83, 2.91, 3.02, 3.05, 3.23, 3.23, 3.24, 3.32]}, "next_atom_beyond_those_A": 3.48, "Voronoi_volume_A3": 17.6, "from_the_nearest_Rh_site_A": 0.69, "Bader_charge_e": 1.8}, "emptiest_Rh_site_before_it_was_emptied": {"height_A": 1.15, "neighbours_A": {"Rh": [2.37, 2.58, 2.58, 2.6, 2.6, 2.65, 2.65, 2.78, 2.78, 2.85]}, "next_atom_beyond_those_A": 3.63, "Voronoi_volume_A3": 14.3}, "nearest_atom_to_that_site_now_A": 2.08, "Zr_to_that_A": 2.17, "over_the_lowest_form_eV": {"r²SCAN": 0.52}}, {"form": "C", "Zr": {"height_A": 1.04, "neighbours_A": {"Rh": [2.39, 2.65, 2.65, 2.66, 2.67, 2.68, 2.76, 2.79, 2.91, 2.94]}, "next_atom_beyond_those_A": 3.63, "Voronoi_volume_A3": 15.4, "from_the_nearest_Rh_site_A": 0.24, "Bader_charge_e": 1.69}, "emptiest_Rh_site_before_it_was_emptied": {"height_A": 1.22, "neighbours_A": {"Rh": [2.37, 2.59, 2.59, 2.6, 2.61, 2.64, 2.64, 2.79, 2.83, 2.83]}, "next_atom_beyond_those_A": 3.64, "Voronoi_volume_A3": 14.4}, "nearest_atom_to_that_site_now_A": 2.08, "Zr_to_that_A": 4.43, "over_the_lowest_form_eV": {"r²SCAN": 1.63}}, {"form": "D", "Zr": {"height_A": 1.05, "neighbours_A": {"Rh": [2.38, 2.64, 2.66, 2.67, 2.67, 2.68, 2.76, 2.79, 2.9, 2.92]}, "next_atom_beyond_those_A": 3.63, "Voronoi_volume_A3": 15.4, "from_the_nearest_Rh_site_A": 0.2, "Bader_charge_e": 1.68}, "emptiest_Rh_site_before_it_was_emptied": {"height_A": 1.15, "neighbours_A": {"Rh": [2.37, 2.58, 2.58, 2.6, 2.6, 2.65, 2.65, 2.78, 2.78, 2.85]}, "next_atom_beyond_those_A": 3.63, "Voronoi_volume_A3": 14.3}, "nearest_atom_to_that_site_now_A": 2.12, "Zr_to_that_A": 4.5, "over_the_lowest_form_eV": {"r²SCAN": 1.68}}], "lowest_form_over_the_lowest_state_of_Zr_here_eV": {"r²SCAN": 0.16, "PBEsol": 0.17, "RPBE": 0.19}, "main_hops": [{"hop": 1, "between_forms": ["one that isn't listed", "D"], "atoms_that_move_A": [["Rh", 1.87]], "Rh_at_the_top": {"height_A": 0.08, "neighbours_A": {"Rh": [2.57, 2.63, 2.65]}, "next_atom_beyond_those_A": 2.92, "Voronoi_volume_A3": 18.1, "Bader_charge_e": 0.06, "moment_muB": 0.59}, "top_over_the_lowest_form_eV": {"r²SCAN": 2.11}}, {"hop": 2, "between_forms": ["D", "B"], "atoms_that_move_A": [["Rh", 2.42], ["Zr", 2.07]], "Zr_at_the_top": {"height_A": 1.12, "neighbours_A": {"Rh": [2.47, 2.58, 2.59, 2.66, 2.67, 2.84, 2.85, 3.12, 3.14]}, "next_atom_beyond_those_A": 3.2, "Voronoi_volume_A3": 16.5, "Bader_charge_e": 1.72}, "top_over_its_two_ends_eV": {"r²SCAN": [0.43, 1.59]}, "top_over_the_lowest_form_eV": {"r²SCAN": 2.11}}, {"hop": 3, "between_forms": ["A", "C"], "atoms_that_move_A": [["Rh", 2.64], ["Rh", 2.57], ["Zr", 1.09]], "Zr_at_the_top": {"height_A": 0.85, "neighbours_A": {"Rh": [2.4, 2.67, 2.69, 2.71, 2.74, 2.79, 2.81, 2.84, 2.91, 2.93]}, "next_atom_beyond_those_A": 3.58, "Voronoi_volume_A3": 16.0, "Bader_charge_e": 1.72}, "top_over_its_two_ends_eV": {"r²SCAN": [2.41, 0.77]}, "top_over_the_lowest_form_eV": {"r²SCAN": 2.41}}], "lowest_route_along_[001]": {"highest_hop": 2, "migration_barrier_eV": {"r²SCAN": 2.11, "PBEsol": 2.28, "RPBE": 1.9}}, "lowest_route_along_[1-20]": {"hops_in_a_repeat": 11, "repeat_A": {"[001]": 1.9, "[1-20]": 4.25}, "highest_hop": 3, "migration_barrier_eV": {"r²SCAN": 2.41, "PBEsol": 2.64, "RPBE": 2.2}}}, {"defect": "Zr as an interstitial, or on a site beside an interstitial Rh atom", "searched": {"PET-MAD": {"starts": 160, "forms": 60, "paths": 711}, "r²SCAN": {"forms": 10, "paths": 9, "further_tops_looked_at": 11}}, "forms": [{"form": "A", "Zr": {"height_A": 0.04, "neighbours_A": {"Rh": [2.77, 2.78, 2.82, 2.83, 2.83, 2.83, 2.84, 2.84, 2.86, 2.88, 2.93, 2.95]}, "next_atom_beyond_those_A": 3.68, "Voronoi_volume_A3": 16.9, "from_the_nearest_Rh_site_A": 0.02, "Bader_charge_e": 1.78}, "Rh_atom_farthest_off_a_site": {"height_A": 0.05, "neighbours_A": {"Rh": [2.37, 2.37, 2.49, 2.49, 2.49, 2.5, 2.59, 2.68, 2.69]}, "next_atom_beyond_those_A": 3.17, "Voronoi_volume_A3": 12.5, "from_the_nearest_Rh_site_A": 2.06}, "Zr_to_that_A": 4.57, "host_atoms_well_off_their_sites": 1, "over_the_lowest_form_eV": {"r²SCAN": 0.0}}, {"form": "B", "Zr": {"height_A": 1.44, "neighbours_A": {"Rh": [2.67, 2.67, 2.69, 2.69, 2.72, 2.81, 2.85, 2.91, 2.96, 2.97, 3.09, 3.28]}, "next_atom_beyond_those_A": 3.51, "Voronoi_volume_A3": 16.4, "from_the_nearest_Rh_site_A": 0.37, "Bader_charge_e": 1.78}, "Rh_atom_farthest_off_a_site": {"height_A": 0.08, "neighbours_A": {"Rh": [2.36, 2.38, 2.5, 2.5, 2.51, 2.52, 2.56, 2.67, 2.74]}, "next_atom_beyond_those_A": 3.09, "Voronoi_volume_A3": 12.6, "from_the_nearest_Rh_site_A": 2.05}, "Zr_to_that_A": 4.22, "host_atoms_well_off_their_sites": 1, "over_the_lowest_form_eV": {"r²SCAN": 0.11}}, {"form": "C", "Zr": {"height_A": 0.04, "neighbours_A": {"Rh": [2.77, 2.8, 2.82, 2.82, 2.82, 2.84, 2.89, 2.89, 2.9, 2.91, 2.98, 2.99, 3.0]}, "next_atom_beyond_those_A": 3.69, "Voronoi_volume_A3": 17.0, "from_the_nearest_Rh_site_A": 0.07, "Bader_charge_e": 1.79}, "Rh_atom_farthest_off_a_site": {"height_A": 0.11, "neighbours_A": {"Rh": [2.38, 2.41, 2.47, 2.49, 2.5, 2.53, 2.54, 2.73, 2.99], "Zr": [2.8]}, "next_atom_beyond_those_A": 3.22, "Voronoi_volume_A3": 12.7, "from_the_nearest_Rh_site_A": 2.09}, "Zr_to_that_A": 2.8, "host_atoms_well_off_their_sites": 1, "over_the_lowest_form_eV": {"r²SCAN": 0.12}}, {"form": "D", "Zr": {"height_A": 1.12, "neighbours_A": {"Rh": [2.48, 2.54, 2.55, 2.56, 2.73, 2.75, 2.77, 2.81, 2.9, 3.1]}, "next_atom_beyond_those_A": 3.25, "Voronoi_volume_A3": 15.2, "from_the_nearest_Rh_site_A": 0.4, "Bader_charge_e": 1.69}, "Rh_atom_farthest_off_a_site": {"height_A": 0.13, "neighbours_A": {"Rh": [2.36, 2.39, 2.48, 2.55, 2.58, 2.58, 2.74, 2.8, 2.94], "Zr": [2.56]}, "next_atom_beyond_those_A": 3.35, "Voronoi_volume_A3": 13.0, "from_the_nearest_Rh_site_A": 2.03}, "Zr_to_that_A": 2.56, "host_atoms_well_off_their_sites": 1, "over_the_lowest_form_eV": {"r²SCAN": 0.76}}, {"form": "E", "Zr": {"height_A": 0.27, "neighbours_A": {"Rh": [2.37, 2.51, 2.53, 2.53, 2.57, 2.62, 2.62, 2.81, 2.87, 2.87]}, "next_atom_beyond_those_A": 3.39, "Voronoi_volume_A3": 13.5, "from_the_nearest_Rh_site_A": 1.98, "Bader_charge_e": 1.57}, "over_the_lowest_form_eV": {"r²SCAN": 1.72}}, {"form": "F", "Zr": {"height_A": 0.05, "neighbours_A": {"Rh": [2.33, 2.34]}, "next_atom_beyond_those_A": 2.58, "Voronoi_volume_A3": 13.8, "from_the_nearest_Rh_site_A": 1.87, "Bader_charge_e": 1.59}, "over_the_lowest_form_eV": {"r²SCAN": 1.77}}], "lowest_form_over_the_lowest_state_of_Zr_here_eV": {"r²SCAN": 1.01, "PBEsol": 1.08, "RPBE": 0.91}, "main_hops": [{"hop": 1, "between_forms": ["E", "D"], "atoms_that_move_A": [["Rh", 1.91], ["Zr", 1.81]], "Zr_at_the_top": {"height_A": 0.42, "neighbours_A": {"Rh": [2.38, 2.54, 2.55, 2.58, 2.59, 2.61, 2.69, 2.77, 2.87, 3.06]}, "next_atom_beyond_those_A": 3.47, "Voronoi_volume_A3": 14.0, "Bader_charge_e": 1.61}, "top_over_its_two_ends_eV": {"r²SCAN": [0.04, 1.0]}, "top_over_the_lowest_form_eV": {"r²SCAN": 1.76}}, {"hop": 2, "between_forms": ["C", "F"], "atoms_that_move_A": [["Rh", 2.48], ["Zr", 2.25]], "Zr_at_the_top": {"height_A": 0.04, "neighbours_A": {"Rh": [2.41, 2.41, 2.42, 2.6, 2.61, 2.71, 2.9, 2.91]}, "next_atom_beyond_those_A": 3.25, "Voronoi_volume_A3": 15.3, "Bader_charge_e": 1.62}, "top_over_its_two_ends_eV": {"r²SCAN": [2.01, 0.36]}, "top_over_the_lowest_form_eV": {"r²SCAN": 2.13}}, {"hop": 3, "between_forms": ["C", "F"], "atoms_that_move_A": [["Zr", 2.97], ["Rh", 2.76]], "Zr_at_the_top": {"height_A": 0.06, "neighbours_A": {"Rh": [2.45, 2.45, 2.46, 2.57, 2.58, 2.74, 2.75, 2.83, 2.87]}, "next_atom_beyond_those_A": 3.36, "Voronoi_volume_A3": 14.7, "Bader_charge_e": 1.64}, "top_over_its_two_ends_eV": {"r²SCAN": [2.04, 0.38]}, "top_over_the_lowest_form_eV": {"r²SCAN": 2.16}}], "lowest_route_along_[001]": {"hops_in_a_repeat": 13, "repeat_A": {"[001]": 3.8, "[1-20]": 0.0}, "highest_hop": 1, "migration_barrier_eV": {"r²SCAN": 1.76, "PBEsol": 1.85, "RPBE": 1.63}}, "lowest_route_along_[1-20]": {"hops_in_a_repeat": 2, "repeat_A": {"[001]": 1.9, "[1-20]": 4.25}, "highest_hop": 3, "migration_barrier_eV": {"r²SCAN": 2.16, "PBEsol": 2.32, "RPBE": 1.98}}}], "result": {"in the perfect crystal": {"carried_in_r²SCAN_by": "Zr in place of Rh, with one Rh vacancy", "activation_energy_eV": {"r²SCAN": 3.46, "PBEsol": 3.8, "RPBE": 3.23}}, "along [001]": {"carried_in_r²SCAN_by": "Zr in place of Rh, with one Rh vacancy", "activation_energy_eV": {"r²SCAN": 2.27, "PBEsol": 2.45, "RPBE": 2.09}}, "along [1-20]": {"carried_in_r²SCAN_by": "Zr in place of Rh, with one Rh vacancy", "activation_energy_eV": {"r²SCAN": 2.57, "PBEsol": 2.82, "RPBE": 2.39}}, "segregation_energy_eV_negative_if_bound": {"r²SCAN": -0.61, "PBEsol": -0.73, "RPBE": -0.57}, "easiest_top_over_the_lowest_state_in_the_perfect_crystal_eV": {"r²SCAN": 1.66, "PBEsol": 1.73, "RPBE": 1.52}, "easiest_direction_less_the_perfect_crystal_eV": {"r²SCAN": -1.2, "PBEsol": -1.35, "RPBE": -1.13}, "agreement": "The methods agree on the sign. In r²SCAN, PBEsol and RPBE the activation energy is lower along the boundary. They span 0.22 eV, or 16% of the largest.", "with_the_segregation_energy_counted": {"about": "That difference plus the segregation energy is the change in the activation energy of the flux of Zr, while it's dilute and in equilibrium with the perfect crystal. A strongly bound one soon fills its sites, and then gains less.", "easiest_direction_less_the_perfect_crystal_eV": {"r²SCAN": -1.81, "PBEsol": -2.07, "RPBE": -1.7}, "agreement": "The methods agree on the sign. In r²SCAN, PBEsol and RPBE that flux has a lower activation energy along the boundary. They span 0.37 eV, or 18% of the largest."}, "log10_rates": {"about": "The common logarithm of (kT/h) exp(−E/kT), per second, with that activation energy as E. The prefactor is assumed, and entropies and correlation are left out, so it may be off by a few powers of ten.", "at_100_C": {"easiest direction": {"r²SCAN": -17.8, "PBEsol": -20.2, "RPBE": -15.3, "spread": 4.9}, "perfect crystal": {"r²SCAN": -33.8, "PBEsol": -38.4, "RPBE": -30.7, "spread": 7.7}}, "at_400_C": {"easiest direction": {"r²SCAN": -3.8, "PBEsol": -5.2, "RPBE": -2.5, "spread": 2.7}, "perfect crystal": {"r²SCAN": -12.8, "PBEsol": -15.3, "RPBE": -11.0, "spread": 4.3}}}}, "structures": {"of": "Zr in place of Rh, with one Rh vacancy, at the boundary, relaxed in r²SCAN", "cell_A": [[9.5016, -4.2492, 0.0], [0.0, 8.4984, 0.0], [0.0, 0.0, 26.248]], "boundary_at_z_A": 13.12, "symbols": "Rh Rh Rh Rh Rh Rh Rh Rh Rh Rh Rh Rh Rh Rh Rh Rh Rh Rh Rh Rh Rh Rh Rh Rh Rh Rh Rh Rh Rh Rh Rh Rh Rh Rh Rh Rh Rh Rh Rh Rh Rh Rh Rh Rh Rh Rh Rh Rh Rh Rh Rh Rh Rh Rh Rh Rh Rh Rh Rh Rh Rh Rh Rh Rh Rh Rh Rh Rh Rh Rh Rh Rh Rh Rh Rh Rh Rh Rh Rh Rh Rh Rh Rh Rh Rh Rh Rh Rh Rh Rh Rh Rh Rh Rh Rh Rh Rh Rh Rh Rh Rh Rh Rh Rh Rh Rh Rh Rh Rh Rh Rh Rh Rh Rh Rh Rh Rh Rh Rh Rh Rh Rh Rh Rh Rh Rh Rh Rh Rh Rh Rh Rh Rh Rh Rh Rh Rh Rh Rh Rh Rh Rh Rh Rh Rh Rh Rh Rh Zr", "lowest_form_A": [[0.95, 2.61, 1.15], [2.85, 0.88, 1.79], [2.85, 0.83, 24.38], [0.95, 2.54, 25.02], [0.95, 0.02, 26.21], [4.75, 2.61, 1.15], [6.65, 0.88, 1.79], [6.65, 0.83, 24.38], [4.75, 2.54, 25.02], [4.75, 0.02, 26.21], [2.85, 6.86, 1.15], [4.75, 5.13, 1.79], [4.75, 5.08, 24.38], [2.85, 6.79, 25.02], [2.85, 4.27, 26.21], [8.55, 2.61, 1.15], [10.45, 0.88, 1.79], [10.45, 0.83, 24.38], [8.55, 2.54, 25.02], [8.55, 0.02, 26.21], [6.65, 6.86, 1.15], [8.55, 5.13, 1.79], [8.55, 5.08, 24.38], [6.65, 6.79, 25.02], [6.65, 4.27, 26.21], [-0.95, 3.43, 2.71], [0.95, 1.71, 3.59], [2.85, 0.03, 4.39], [-0.95, 2.57, 5.27], [0.95, 0.88, 6.15], [0.95, 3.43, 6.96], [2.84, 1.73, 7.84], [0.95, 0.05, 8.72], [0.95, 2.58, 9.58], [2.79, 0.89, 10.46], [-0.92, 3.4, 11.33], [0.95, 4.38, 13.08], [-0.92, 3.37, 14.82], [2.78, 0.86, 15.7], [0.95, 2.55, 16.59], [-0.94, 4.23, 17.46], [2.84, 1.69, 18.32], [0.95, 3.38, 19.2], [0.95, 0.83, 20.01], [-0.95, 2.52, 20.9], [0.95, 4.22, 21.75], [0.95, 1.65, 22.57], [-0.95, 3.38, 23.46], [2.85, 3.43, 2.71], [4.75, 1.71, 3.59], [6.65, 0.03, 4.39], [2.85, 2.57, 5.27], [4.75, 0.88, 6.14], [4.76, 3.44, 6.94], [6.66, 1.74, 7.81], [4.74, 0.04, 8.67], [4.74, 2.59, 9.48], [6.64, 0.88, 10.35], [2.82, 3.4, 11.33], [4.75, 1.7, 11.9], [4.78, 4.24, 13.09], [4.75, 1.66, 14.27], [2.82, 3.37, 14.82], [6.64, 0.84, 15.82], [4.73, 2.56, 16.68], [2.84, 4.23, 17.46], [6.65, 1.7, 18.36], [4.76, 3.39, 19.22], [4.75, 0.83, 20.02], [2.85, 2.52, 20.89], [4.75, 4.22, 21.77], [4.75, 1.66, 22.58], [2.85, 3.38, 23.46], [0.95, 7.68, 2.7], [2.85, 5.96, 3.59], [4.75, 4.28, 4.39], [0.95, 6.82, 5.26], [2.85, 5.12, 6.15], [2.84, 7.69, 6.93], [4.75, 5.99, 7.81], [2.84, 4.27, 8.71], [2.84, 6.86, 9.48], [4.76, 5.12, 10.35], [0.95, 7.7, 11.31], [2.88, 5.95, 11.89], [2.98, 8.4, 13.08], [2.88, 5.92, 14.27], [0.95, 7.67, 14.86], [4.76, 5.09, 15.82], [2.84, 6.82, 16.68], [0.95, 8.51, 17.44], [4.75, 5.95, 18.36], [2.85, 7.64, 19.23], [2.85, 5.07, 20.01], [0.95, 6.77, 20.9], [2.85, 8.47, 21.78], [2.85, 5.9, 22.57], [0.95, 7.63, 23.46], [6.65, 3.43, 2.7], [8.55, 1.71, 3.59], [10.45, 0.02, 4.41], [6.65, 2.57, 5.26], [8.55, 0.87, 6.15], [8.56, 3.44, 6.93], [10.45, 1.74, 7.82], [8.56, 0.02, 8.71], [8.56, 2.61, 9.48], [10.45, 0.86, 10.39], [6.64, 3.42, 11.23], [8.52, 1.7, 11.89], [8.42, 4.16, 13.08], [8.52, 1.67, 14.27], [6.64, 3.39, 14.94], [10.45, 0.82, 15.78], [8.56, 2.57, 16.68], [6.66, 4.25, 17.49], [10.45, 1.7, 18.34], [8.56, 3.39, 19.23], [8.55, 0.82, 20.01], [6.65, 2.52, 20.91], [8.55, 4.22, 21.78], [8.55, 1.65, 22.57], [6.65, 3.38, 23.47], [4.75, 7.68, 2.7], [6.65, 5.96, 3.59], [8.55, 4.28, 4.39], [4.75, 6.82, 5.26], [6.66, 5.13, 6.14], [6.64, 7.68, 6.94], [8.56, 5.98, 7.84], [6.66, 4.29, 8.67], [6.67, 6.84, 9.48], [8.61, 5.14, 10.46], [4.77, 7.67, 11.23], [6.65, 5.95, 11.9], [6.62, 8.49, 13.09], [6.65, 5.91, 14.27], [4.77, 7.64, 14.94], [8.62, 5.11, 15.7], [6.67, 6.8, 16.68], [4.74, 8.5, 17.49], [8.56, 5.94, 18.32], [6.64, 7.64, 19.22], [6.66, 5.08, 20.02], [4.75, 6.77, 20.91], [6.65, 8.47, 21.77], [6.65, 5.91, 22.58], [4.75, 7.63, 23.47], [0.95, 1.68, 13.09]], "top_of_the_easiest_route_A": [[0.95, 2.61, 1.15], [2.85, 0.88, 1.79], [2.85, 0.83, 24.38], [0.95, 2.54, 25.02], [0.95, 0.02, 26.21], [4.75, 2.61, 1.15], [6.65, 0.88, 1.79], [6.65, 0.83, 24.38], [4.75, 2.54, 25.02], [4.75, 0.02, 26.21], [2.85, 6.86, 1.15], [4.75, 5.13, 1.79], [4.75, 5.08, 24.38], [2.85, 6.79, 25.02], [2.85, 4.27, 26.21], [8.55, 2.61, 1.15], [10.45, 0.88, 1.79], [10.45, 0.83, 24.38], [8.55, 2.54, 25.02], [8.55, 0.02, 26.21], [6.65, 6.86, 1.15], [8.55, 5.13, 1.79], [8.55, 5.08, 24.38], [6.65, 6.79, 25.02], [6.65, 4.27, 26.21], [-0.95, 3.43, 2.7], [0.94, 1.71, 3.59], [2.84, 0.02, 4.39], [-0.96, 2.57, 5.26], [0.94, 0.87, 6.14], [0.94, 3.43, 6.94], [2.84, 1.74, 7.82], [0.95, 0.04, 8.7], [0.95, 2.61, 9.5], [2.84, 0.88, 10.4], [-0.99, 3.44, 11.24], [0.88, 1.65, 11.94], [0.76, 4.44, 12.96], [-0.96, 3.4, 14.88], [2.88, 0.74, 15.89], [0.95, 2.52, 16.75], [-0.94, 4.24, 17.49], [2.87, 1.69, 18.37], [0.96, 3.4, 19.26], [0.96, 0.82, 20.02], [-0.94, 2.52, 20.92], [0.96, 4.22, 21.78], [0.96, 1.65, 22.58], [-0.95, 3.38, 23.47], [2.85, 3.43, 2.7], [4.74, 1.71, 3.58], [6.65, 0.03, 4.38], [2.84, 2.57, 5.26], [4.74, 0.88, 6.14], [4.74, 3.44, 6.93], [6.63, 1.74, 7.8], [4.72, 0.03, 8.69], [4.71, 2.61, 9.48], [6.62, 0.88, 10.33], [2.82, 3.44, 11.38], [4.77, 1.71, 11.91], [4.98, 4.26, 12.96], [4.64, 1.78, 14.3], [2.94, 4.5, 14.4], [6.62, 0.87, 15.8], [4.76, 2.56, 16.71], [2.86, 4.23, 17.4], [6.66, 1.7, 18.37], [4.76, 3.4, 19.24], [4.76, 0.82, 20.03], [2.86, 2.52, 20.91], [4.75, 4.22, 21.79], [4.75, 1.65, 22.58], [2.85, 3.38, 23.48], [0.95, 7.68, 2.7], [2.84, 5.96, 3.59], [4.75, 4.28, 4.38], [0.94, 6.82, 5.25], [2.84, 5.12, 6.14], [2.84, 7.68, 6.94], [4.73, 5.99, 7.81], [2.84, 4.29, 8.7], [2.83, 6.84, 9.54], [4.7, 5.14, 10.39], [0.96, 7.66, 11.34], [2.86, 5.95, 12.18], [2.89, 8.49, 13.1], [0.98, 7.64, 14.83], [4.84, 5.13, 15.86], [2.86, 6.73, 16.59], [0.95, 8.46, 17.45], [4.76, 5.94, 18.36], [2.86, 7.62, 19.21], [2.86, 5.08, 20.02], [0.96, 6.77, 20.9], [2.86, 8.46, 21.76], [2.86, 5.9, 22.58], [0.95, 7.63, 23.47], [6.65, 3.43, 2.7], [8.55, 1.71, 3.58], [10.44, 0.03, 4.39], [6.64, 2.57, 5.25], [8.54, 0.88, 6.14], [8.54, 3.44, 6.92], [10.45, 1.74, 7.81], [8.55, 0.04, 8.68], [8.55, 2.6, 9.44], [10.46, 0.89, 10.39], [6.65, 3.43, 11.17], [8.47, 1.74, 11.87], [8.52, 4.24, 13.05], [8.52, 1.71, 14.27], [6.64, 3.41, 14.91], [10.4, 0.84, 15.79], [8.55, 2.57, 16.69], [6.68, 4.24, 17.51], [10.46, 1.68, 18.34], [8.56, 3.38, 19.24], [8.55, 0.82, 20.03], [6.65, 2.52, 20.92], [8.56, 4.22, 21.78], [8.56, 1.66, 22.58], [6.65, 3.38, 23.47], [4.75, 7.68, 2.7], [6.65, 5.96, 3.58], [8.54, 4.28, 4.38], [4.74, 6.82, 5.25], [6.64, 5.13, 6.13], [6.64, 7.69, 6.93], [8.55, 5.99, 7.8], [6.62, 4.29, 8.65], [6.63, 6.85, 9.46], [8.52, 5.12, 10.33], [4.73, 7.67, 11.3], [6.65, 5.97, 11.88], [6.63, 8.52, 13.06], [6.69, 5.93, 14.27], [4.76, 7.66, 14.88], [8.65, 5.1, 15.7], [6.71, 6.81, 16.68], [4.8, 8.46, 17.5], [8.56, 5.93, 18.37], [6.67, 7.63, 19.23], [6.66, 5.07, 20.04], [4.76, 6.77, 20.91], [6.66, 8.47, 21.78], [6.65, 5.9, 22.58], [4.75, 7.63, 23.47], [1.55, 2.24, 14.25]]}, "run_times": ["search for forms and paths on the learned potential PET-MAD, 29 runs (107 to 151 atoms): 3 to 4,064 s each on 8 vCPUs (AMD EPYC, Intel Xeon).", "search for forms and paths on the learned potential PET-MAD, 2 runs (149 to 151 atoms): 2,431 to 5,869 s each on 16 vCPUs (AMD EPYC, Intel Xeon).", "force constants on the learned potential PET-MAD, from which DFT's optimiser starts, 22 runs (149 to 151 atoms): 43 to 235 s each on 8 vCPUs (AMD EPYC, Intel Xeon).", "r²SCAN relaxations of forms, paths and saddles in the DFT code, 28 runs (149 to 151 atoms): 15 to 207 s each on one H100.", "r²SCAN single point, with a search for lower electronic states, in the DFT code, 23 runs (107 to 151 atoms): 33 to 95 s each on one H100.", "PBEsol stresses of the perfect crystal, for its lattice, in the DFT code (1 atoms): 6 s on 16 vCPUs (AMD EPYC).", "PBEsol single point, with a search for lower electronic states, in the DFT code, 9 runs (149 to 151 atoms): 27 to 41 s each on one H100.", "RPBE stresses of the perfect crystal, for its lattice, in the DFT code (1 atoms): 5 s on 16 vCPUs (AMD EPYC).", "RPBE single point, with a search for lower electronic states, in the DFT code, 9 runs (149 to 151 atoms): 27 to 40 s each on one H100.", "r²SCAN single point, with a search for lower electronic states, in the DFT code, 2 runs (108 to 150 atoms): 39 to 61 s each on one H200.", "PBEsol single point, with a search for lower electronic states, in the DFT code (150 atoms): 33 s on one H200.", "RPBE single point, with a search for lower electronic states, in the DFT code (150 atoms): 27 s on one H200.", "r²SCAN relaxations of forms, paths and saddles in the DFT code, 7 runs (107 to 108 atoms): 156 to 520 s each on 8 vCPUs (AMD EPYC 9755, Intel Xeon 6975P-C).", "PBEsol single point, with a search for lower electronic states, in the DFT code, 5 runs (107 to 108 atoms): 139 to 475 s each on 8 vCPUs (AMD EPYC, Intel Xeon, Intel Xeon 6975P-C).", "RPBE single point, with a search for lower electronic states, in the DFT code, 5 runs (107 to 108 atoms): 228 to 773 s each on 8 vCPUs (AMD EPYC, AMD EPYC 9755, Intel Xeon)."]}